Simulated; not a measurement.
{"material": "Pc Ag₂ZnSiO₄(010) on P-3m1 CaMg₂N₂(10-11)", "family": "junctions of semiconductors and insulators", "design": {"substrate": "CaMg2N2", "film": "Ag2ZnSiO4", "fit": 1}, "method": "One abrupt interface between two stoichiometric slabs in vacuum, at 0 K, with the film strained to the substrate. Each crystal was relaxed beforehand in r²SCAN+rVV10 in VASP. The learned potential PET-MAD ranked its faces and endings, and with D3 chose the arrangement, and but for a ferromagnet set the film's thinning and inner displacements and each slab's far face, which DFT holds as they are. r²SCAN+rVV10 in our DFT code (PAW, 480 eV, dipole correction) relaxed up to 6 Å on each side of the interface, and the same atoms of each slab alone, for up to three pairs of endings. The values are those of the pair with the highest work of separation less what its two cuts cost in the potential. Band edges are those of the unstrained bulk crystals in HSE06, plus any spin–orbit shift from r²SCAN in VASP, lined up by the atoms' potentials in each slab's middle, and followed to the interface along any field there.", "check_against_measurements": {"summary": "The valence offsets were compared with published measurements on 103 pairs, whatever face was measured, and the conduction offsets on 40, many of them derived from measured gaps. They were 0.91 and 0.93 eV off (root mean square). Half of the valence offsets were within 0.38 eV, but 19 missed by over 1 eV, and the worst by 3.9 eV. Sorted afterwards, those with a face that is said to be made neutral by a partly filled plane, or with a warning of a field, did no better than predicting no change, and those with a gap of over 6 eV were about 1.2 eV off. The work and the dipole are unchecked. About a fifth of the library was added after this comparison: most of its magnets, ordered alloys and semimetals, every crystal of over 24 atoms, and those with Pr, Nd or a noble gas.", "properties": {"valence offset": {"bar": "missed, with a mean error in a change of 0.92 eV, against a bar of 0.35 and 1.76 for predicting no change", "least_change_taken_as_resolved": "0.95 eV"}, "conduction offset": {"bar": "missed, with a mean error in a change of 0.70 eV, against a bar of 0.35 and 1.42 for predicting no change", "least_change_taken_as_resolved": "0.95 eV"}}}, "warnings": ["Nothing tests whether the two crystals would react, or whether this interface could be grown. Other faces, endings or oxygen contents can give very different values."], "caution": "Some of these results are doubtful; see the notes after them.", "substrate": {"formula": "CaMg2N2", "space_group": "P-3m1", "lattice_lengths_A": [3.523, 3.523, 6.041], "face": "(10-11)", "cells_in_the_ending": 1, "outer_planes_before_relaxing": "Mg, CaN at 0.7 Å, N at 1.0 Å, Mg at 1.7 Å", "hse06_gap_eV": 3.31, "spin_orbit_coupling_included": false, "bare_ionisation_energy_eV": 3.79, "bare_electron_affinity_eV": 0.49}, "film": {"formula": "Ag2ZnSiO4", "space_group": "Pc", "lattice_lengths_A": [5.418, 5.459, 8.739], "face": "(010)", "cells_in_the_ending": 1, "outer_planes_before_relaxing": "AgZnO, O at 0.3 Å, AgSiO at 0.8 Å, O at 1.4 Å", "hse06_gap_eV": 2.18, "spin_orbit_coupling_included": true, "bare_ionisation_energy_eV": 7.04, "bare_electron_affinity_eV": 4.86}, "fit": "2 cells of Ag₂ZnSiO₄(010) on 3 of CaMg₂N₂(10-11), with [201] along [1-10-1], in 71.5 Å² and 265 atoms; the film is strained by −1.7% and −3.3% in the plane and +3.5% along its normal", "values": {"valence_offset_eV": -1.49, "conduction_offset_eV": -2.62, "work_of_separation_J_per_m2": 1.62, "shortest_distance_across_A": 1.92, "interface_dipole_eV": 1.75, "alignment": "staggered (type II), with the lower conduction edge in Ag₂ZnSiO₄ and the higher valence edge in CaMg₂N₂"}, "standard_errors": {"valence_offset_eV": 0.2, "conduction_offset_eV": 0.2}, "definitions": {"valence_offset_eV": "The film's valence edge less the substrate's.", "conduction_offset_eV": "The film's conduction edge less the substrate's.", "work_of_separation_J_per_m2": "The energy to part the interface into two relaxed slabs, with the film still strained.", "shortest_distance_across_A": "The shortest distance between an atom of the substrate and one of the film.", "interface_dipole_eV": "How far joining raises the film's levels against the substrate's, from where a common vacuum level puts them.", "standard_errors": "Rough allowances for tied endings, a field in a slab or charge in r²SCAN's bands. They aren't statistical, and leave out the method's own error."}, "search": ["the learned potential PET-MAD, with D3's dispersion, relaxed 32 placings, and has a work of separation of 1.69 J/m² for this one", "CaMg₂N₂ ends, before relaxing and in one cell of its face, in Mg, CaN at 0.7 Å, N at 1.0 Å, Mg at 1.7 Å", "Ag₂ZnSiO₄ ends, before relaxing and in one cell of its face, in AgZnO, O at 0.3 Å, AgSiO at 0.8 Å, O at 1.4 Å"], "other_endings": [], "bonding": "shortest distance across 1.92 Å (O–Mg, the film's atom first); contacts within 1.17 times their covalent radii and 0.7 Å of both atoms' shortest: O–Mg 4.2 per nm² at 1.92–2.12 Å, Zn–N 1.4 per nm² at 1.97 Å, Ag–N 2.8 per nm² at 2.08–2.14 Å, O–Ca 2.8 per nm² at 2.42–2.46 Å, Ag–Mg 2.8 per nm² at 2.59–2.61 Å, Zn–Mg 1.4 per nm² at 2.62 Å, Ag–Ca 1.4 per nm² at 3.55 Å", "structure": {"cell_A": [[-5.285, -6.768, 0.0], [5.285, -6.768, 0.0], [0.0, 0.0, 60.48]], "symbols": "Mg N Ca N Mg Mg N Ca N Mg Mg N Ca N Mg Mg N Ca N Mg Mg N Ca N Mg Mg N Ca N Mg Mg N Ca N Mg Mg N Ca N Mg Mg N Ca N Mg Mg N Ca N Mg Mg N Ca N Mg Mg N Ca N Mg Mg N Ca N Mg Mg N Ca N Mg Mg N Ca N Mg Mg N Ca N Mg Mg N Ca N Mg Mg N Ca N Mg Mg N Ca N Mg Mg N Ca N Mg Mg N Ca N Mg O Zn Ag O O Ag Si O O Si Ag O O Ag Zn O O Zn Ag O O Ag Si O O Si Ag O O Ag Zn O O Zn Ag O O Ag Si O O Si Ag O O Ag Zn O O Zn Ag O O Ag Si O O Si Ag O O Ag Zn O O Zn Ag O O Ag Si O O Si Ag O O Ag Zn O O Zn Ag O O Ag Si O O Si Ag O O Ag Zn O O Zn Ag O O Ag Si O O Si Ag O O Ag Zn O O Zn Ag O O Ag Si O O Si Ag O O Ag Zn O O Zn Ag O O Ag Si O O Si Ag O O Ag Zn O O Zn Ag O O Ag Si O O Si Ag O O Ag Zn O", "substrate_atoms": 105, "positions_from_the_learned_potential_A": [[-1.77, -4.42, 7.1], [-0.0, -3.47, 7.63], [3.53, -8.19, 7.74], [-1.76, -6.39, 8.07], [-0.0, -5.45, 8.73], [-0.0, -2.97, 9.68], [3.52, -8.79, 10.35], [-0.0, -0.13, 10.55], [-0.0, -4.98, 10.76], [-1.76, -4.02, 11.38], [3.52, -8.36, 12.43], [0.0, -0.64, 13.08], [0.0, -5.5, 13.26], [-1.76, -3.6, 13.44], [0.0, -2.64, 14.1], [-0.0, -0.22, 15.15], [0.0, -6.03, 15.81], [-1.76, -4.13, 15.99], [-0.0, -2.22, 16.17], [3.52, -8.04, 16.82], [-0.0, -5.61, 17.87], [-1.76, -4.65, 18.53], [0.0, -2.75, 18.71], [3.52, -7.62, 18.89], [-1.76, -6.66, 19.55], [-1.76, -4.23, 20.61], [0.0, -3.32, 21.21], [3.54, -8.07, 21.43], [-1.76, -6.23, 21.63], [0.04, -5.32, 22.3], [-0.07, -2.86, 23.22], [3.53, -8.57, 23.86], [-1.9, -6.61, 24.1], [-0.05, -4.75, 24.35], [-1.87, -3.48, 25.14], [1.76, -4.42, 7.1], [-1.76, -10.24, 7.63], [-3.52, -8.19, 7.74], [1.76, -6.39, 8.07], [3.52, -5.45, 8.73], [-1.76, -9.74, 9.68], [-3.52, -8.79, 10.35], [-1.76, -6.9, 10.55], [3.52, -4.98, 10.76], [1.76, -4.02, 11.38], [-3.52, -8.36, 12.43], [-1.76, -7.4, 13.08], [3.52, -5.5, 13.26], [1.76, -3.6, 13.44], [-1.76, -9.41, 14.1], [-1.76, -6.98, 15.15], [3.52, -6.03, 15.81], [1.76, -4.13, 15.99], [-1.76, -8.99, 16.17], [-3.52, -8.04, 16.82], [3.52, -5.61, 17.87], [1.76, -4.65, 18.53], [-1.76, -9.52, 18.71], [-3.52, -7.62, 18.89], [1.76, -6.66, 19.55], [1.8, -4.25, 20.62], [-1.74, -10.03, 21.26], [-3.54, -8.15, 21.43], [1.78, -6.24, 21.63], [3.56, -5.35, 22.37], [-1.76, -9.58, 23.31], [-3.55, -8.67, 23.79], [1.82, -6.89, 24.44], [3.54, -4.73, 24.37], [1.7, -3.72, 24.96], [-0.0, -11.19, 7.1], [1.76, -10.24, 7.63], [0.0, -8.19, 7.74], [-0.0, -13.15, 8.07], [-3.53, -5.45, 8.73], [1.76, -9.74, 9.68], [0.0, -8.79, 10.35], [1.76, -6.9, 10.55], [-3.52, -4.98, 10.76], [-0.0, -10.79, 11.38], [0.0, -8.36, 12.43], [1.76, -7.4, 13.08], [-3.52, -5.5, 13.26], [0.0, -10.37, 13.44], [1.76, -9.41, 14.1], [1.76, -6.98, 15.15], [-3.52, -6.03, 15.81], [0.0, -10.89, 15.99], [1.76, -8.99, 16.17], [0.0, -8.04, 16.82], [-3.52, -5.61, 17.87], [0.0, -11.42, 18.53], [1.76, -9.52, 18.71], [-0.0, -7.62, 18.89], [0.0, -13.43, 19.55], [-0.04, -11.0, 20.59], [1.73, -10.03, 21.2], [-0.01, -8.12, 21.43], [-0.01, -12.99, 21.57], [-3.58, -5.29, 22.23], [1.82, -9.59, 23.21], [-0.02, -8.63, 24.02], [0.16, -0.33, 24.49], [-3.39, -4.75, 24.24], [0.2, -10.72, 24.92], [4.17, -6.58, 53.38], [2.14, -3.76, 52.44], [2.06, -7.2, 52.82], [-1.35, -10.72, 52.91], [0.97, -11.97, 52.49], [-0.76, -8.62, 52.89], [-0.66, -12.13, 52.44], [1.4, -9.01, 51.6], [4.14, -5.62, 50.88], [-3.37, -8.65, 50.08], [-3.36, -5.18, 49.96], [-1.77, -8.51, 50.01], [1.18, -7.28, 49.59], [-0.79, -10.55, 49.59], [4.55, -6.98, 49.55], [1.43, -9.89, 49.11], [4.14, -6.51, 47.68], [1.94, -3.6, 47.31], [1.9, -7.13, 47.28], [-1.44, -10.71, 47.23], [0.91, -11.87, 46.74], [-0.78, -8.57, 46.76], [-0.71, -12.05, 46.69], [1.45, -9.01, 46.0], [4.09, -5.63, 45.18], [-3.35, -8.67, 44.48], [-3.43, -5.19, 44.42], [-1.74, -8.49, 44.43], [1.2, -7.32, 43.94], [-0.74, -10.51, 43.9], [4.58, -6.98, 43.87], [1.5, -9.9, 43.49], [4.14, -6.51, 42.03], [1.94, -3.6, 41.66], [1.9, -7.13, 41.63], [-1.44, -10.71, 41.58], [0.91, -11.87, 41.09], [-0.78, -8.57, 41.11], [-0.71, -12.05, 41.04], [1.45, -9.01, 40.35], [4.09, -5.63, 39.53], [-3.35, -8.67, 38.83], [-3.43, -5.19, 38.77], [-1.74, -8.49, 38.78], [1.2, -7.32, 38.29], [-0.74, -10.51, 38.25], [4.58, -6.98, 38.22], [1.5, -9.9, 37.84], [4.14, -6.51, 36.38], [1.94, -3.6, 36.01], [1.9, -7.13, 35.98], [-1.44, -10.71, 35.93], [0.91, -11.87, 35.44], [-0.78, -8.57, 35.46], [-0.71, -12.05, 35.39], [1.45, -9.01, 34.7], [4.09, -5.63, 33.88], [-3.35, -8.67, 33.18], [-3.43, -5.19, 33.12], [-1.74, -8.49, 33.13], [1.2, -7.32, 32.64], [-0.74, -10.51, 32.6], [4.58, -6.98, 32.57], [1.5, -9.9, 32.19], [4.15, -6.45, 30.78], [1.96, -3.45, 30.3], [1.83, -7.09, 30.41], [-1.48, -10.69, 29.95], [0.88, -11.85, 29.58], [-0.85, -8.4, 29.4], [-0.72, -12.09, 29.66], [1.54, -8.88, 29.02], [4.07, -6.11, 28.28], [-3.38, -8.77, 27.42], [-3.38, -5.51, 27.23], [-1.87, -8.23, 27.16], [1.29, -7.57, 26.68], [3.76, -5.25, 26.37], [-0.85, -1.12, 27.57], [0.7, -10.08, 26.75], [-1.11, -6.58, 53.38], [2.14, -10.53, 52.44], [-3.23, -7.2, 52.82], [-1.35, -3.95, 52.91], [0.97, -5.2, 52.49], [-0.76, -1.85, 52.89], [-0.66, -5.36, 52.44], [1.4, -2.24, 51.6], [-1.15, -5.62, 50.88], [1.91, -8.65, 50.08], [1.92, -5.18, 49.96], [3.52, -8.51, 50.01], [-4.1, -7.28, 49.59], [-0.79, -3.78, 49.59], [-0.73, -6.98, 49.55], [1.43, -3.12, 49.11], [-1.15, -6.51, 47.68], [1.94, -10.36, 47.31], [-3.39, -7.13, 47.28], [-1.44, -3.94, 47.23], [0.91, -5.1, 46.74], [-0.78, -1.8, 46.76], [-0.71, -5.29, 46.69], [1.45, -2.24, 46.0], [-1.2, -5.63, 45.18], [1.93, -8.67, 44.48], [1.86, -5.19, 44.42], [3.55, -8.49, 44.43], [-4.08, -7.32, 43.94], [-0.74, -3.75, 43.9], [-0.7, -6.98, 43.87], [1.5, -3.13, 43.49], [-1.15, -6.51, 42.03], [1.94, -10.36, 41.66], [-3.39, -7.13, 41.63], [-1.44, -3.94, 41.58], [0.91, -5.1, 41.09], [-0.78, -1.8, 41.11], [-0.71, -5.29, 41.04], [1.45, -2.24, 40.35], [-1.2, -5.63, 39.53], [1.93, -8.67, 38.83], [1.86, -5.19, 38.77], [3.55, -8.49, 38.78], [-4.08, -7.32, 38.29], [-0.74, -3.75, 38.25], [-0.7, -6.98, 38.22], [1.5, -3.13, 37.84], [-1.15, -6.51, 36.38], [1.94, -10.36, 36.01], [-3.39, -7.13, 35.98], [-1.44, -3.94, 35.93], [0.91, -5.1, 35.44], [-0.78, -1.8, 35.46], [-0.71, -5.29, 35.39], [1.45, -2.24, 34.7], [-1.2, -5.63, 33.88], [1.93, -8.67, 33.18], [1.86, -5.19, 33.12], [3.55, -8.49, 33.13], [-4.08, -7.32, 32.64], [-0.74, -3.75, 32.6], [-0.7, -6.98, 32.57], [1.5, -3.13, 32.19], [-1.15, -6.47, 30.77], [1.81, -10.34, 30.31], [-3.36, -7.02, 30.37], [-1.55, -3.85, 30.31], [0.82, -4.96, 29.93], [-0.73, -1.82, 30.18], [-0.79, -5.2, 29.78], [1.47, -2.03, 29.02], [-1.27, -5.59, 28.29], [1.71, -8.98, 27.41], [1.62, -5.71, 27.96], [3.28, -9.3, 27.02], [-4.44, -7.69, 26.72], [-0.49, -5.28, 26.37], [-0.48, -8.4, 25.91], [1.69, -3.5, 26.87]], "relaxed_positions_A": [[-1.77, -4.42, 7.1], [-0.0, -3.47, 7.63], [3.53, -8.19, 7.74], [-1.76, -6.39, 8.07], [-0.0, -5.45, 8.73], [-0.0, -2.97, 9.68], [3.52, -8.79, 10.35], [-0.0, -0.13, 10.55], [-0.0, -4.98, 10.76], [-1.76, -4.02, 11.38], [3.52, -8.36, 12.43], [0.0, -0.64, 13.08], [0.0, -5.5, 13.26], [-1.76, -3.6, 13.44], [0.0, -2.64, 14.1], [0.0, -0.22, 15.15], [0.0, -6.03, 15.81], [-1.76, -4.13, 15.99], [0.0, -2.22, 16.17], [3.52, -8.04, 16.82], [0.0, -5.61, 17.87], [-1.76, -4.65, 18.53], [0.0, -2.75, 18.71], [3.52, -7.62, 18.89], [-1.76, -6.66, 19.55], [-1.76, -4.23, 20.61], [0.0, -3.31, 21.22], [3.54, -8.07, 21.42], [-1.76, -6.24, 21.63], [0.04, -5.32, 22.3], [-0.06, -2.86, 23.23], [3.53, -8.57, 23.87], [-1.9, -6.62, 24.08], [-0.04, -4.77, 24.37], [-1.86, -3.48, 25.16], [1.76, -4.42, 7.1], [-1.76, -10.24, 7.63], [-3.52, -8.19, 7.74], [1.76, -6.39, 8.07], [3.52, -5.45, 8.73], [-1.76, -9.74, 9.68], [-3.52, -8.79, 10.35], [-1.76, -6.9, 10.55], [3.52, -4.98, 10.76], [1.76, -4.02, 11.38], [-3.52, -8.36, 12.43], [-1.76, -7.4, 13.08], [3.52, -5.5, 13.26], [1.76, -3.6, 13.44], [-1.76, -9.41, 14.1], [-1.76, -6.98, 15.15], [3.52, -6.03, 15.81], [1.76, -4.13, 15.99], [-1.76, -8.99, 16.17], [-3.52, -8.04, 16.82], [3.52, -5.61, 17.87], [1.76, -4.65, 18.53], [-1.76, -9.52, 18.71], [-3.52, -7.62, 18.89], [1.76, -6.66, 19.55], [1.79, -4.25, 20.62], [-1.74, -10.04, 21.27], [-3.54, -8.15, 21.43], [1.78, -6.25, 21.64], [3.56, -5.34, 22.37], [-1.76, -9.58, 23.31], [-3.54, -8.67, 23.8], [1.82, -6.88, 24.44], [3.54, -4.73, 24.38], [1.7, -3.72, 24.97], [-0.0, -11.19, 7.1], [1.76, -10.24, 7.63], [0.0, -8.19, 7.74], [-0.0, -13.15, 8.07], [-3.53, -5.45, 8.73], [1.76, -9.74, 9.68], [0.0, -8.79, 10.35], [1.76, -6.9, 10.55], [-3.52, -4.98, 10.76], [-0.0, -10.79, 11.38], [0.0, -8.36, 12.43], [1.76, -7.4, 13.08], [-3.52, -5.5, 13.26], [0.0, -10.37, 13.44], [1.76, -9.41, 14.1], [1.76, -6.98, 15.15], [-3.52, -6.03, 15.81], [0.0, -10.89, 15.99], [1.76, -8.99, 16.17], [0.0, -8.04, 16.82], [-3.52, -5.61, 17.87], [0.0, -11.42, 18.53], [1.76, -9.52, 18.71], [0.0, -7.62, 18.89], [0.0, -13.43, 19.55], [-0.03, -11.01, 20.59], [1.73, -10.03, 21.22], [-0.0, -8.13, 21.41], [-0.01, -13.01, 21.59], [-3.58, -5.28, 22.24], [1.83, -9.58, 23.22], [-0.02, -8.64, 24.04], [0.15, -0.3, 24.46], [-3.4, -4.76, 24.26], [0.2, -10.7, 24.94], [4.2, -6.6, 53.39], [2.16, -3.77, 52.44], [2.08, -7.21, 52.83], [-1.33, -10.73, 52.91], [0.99, -11.98, 52.5], [-0.74, -8.63, 52.89], [-0.63, -12.15, 52.44], [1.42, -9.02, 51.6], [4.16, -5.63, 50.88], [-3.35, -8.66, 50.08], [-3.34, -5.19, 49.96], [-1.75, -8.53, 50.01], [1.2, -7.29, 49.59], [-0.77, -10.56, 49.59], [4.57, -6.99, 49.56], [1.45, -9.9, 49.12], [4.16, -6.53, 47.69], [1.96, -3.61, 47.31], [1.92, -7.14, 47.28], [-1.42, -10.72, 47.24], [0.93, -11.88, 46.74], [-0.76, -8.58, 46.76], [-0.68, -12.07, 46.7], [1.47, -9.02, 46.01], [4.11, -5.64, 45.18], [-3.33, -8.68, 44.49], [-3.41, -5.2, 44.42], [-1.72, -8.5, 44.44], [1.22, -7.34, 43.94], [-0.72, -10.53, 43.91], [4.61, -6.99, 43.88], [1.52, -9.91, 43.5], [4.16, -6.53, 42.04], [1.96, -3.61, 41.66], [1.92, -7.14, 41.63], [-1.42, -10.72, 41.59], [0.93, -11.88, 41.1], [-0.76, -8.58, 41.11], [-0.68, -12.07, 41.05], [1.47, -9.02, 40.36], [4.11, -5.64, 39.53], [-3.33, -8.68, 38.84], [-3.41, -5.2, 38.77], [-1.72, -8.5, 38.79], [1.22, -7.34, 38.29], [-0.72, -10.53, 38.26], [4.61, -6.99, 38.23], [1.52, -9.91, 37.85], [4.16, -6.53, 36.39], [1.96, -3.61, 36.01], [1.92, -7.14, 35.98], [-1.42, -10.72, 35.94], [0.93, -11.88, 35.45], [-0.76, -8.58, 35.46], [-0.68, -12.07, 35.4], [1.47, -9.02, 34.71], [4.11, -5.64, 33.88], [-3.33, -8.68, 33.19], [-3.41, -5.2, 33.12], [-1.72, -8.5, 33.14], [1.22, -7.34, 32.64], [-0.72, -10.53, 32.61], [4.61, -6.99, 32.58], [1.52, -9.91, 32.2], [4.18, -6.48, 30.79], [1.98, -3.46, 30.3], [1.85, -7.07, 30.39], [-1.45, -10.71, 30.02], [0.89, -11.87, 29.59], [-0.84, -8.39, 29.35], [-0.71, -12.11, 29.67], [1.53, -8.88, 29.05], [4.06, -6.1, 28.29], [-3.39, -8.77, 27.44], [-3.36, -5.49, 27.12], [-1.87, -8.25, 27.21], [1.29, -7.55, 26.71], [3.77, -5.28, 26.38], [-0.88, -1.1, 27.53], [0.69, -10.07, 26.78], [-1.09, -6.6, 53.39], [2.16, -10.54, 52.44], [-3.21, -7.21, 52.83], [-1.33, -3.96, 52.91], [0.99, -5.22, 52.5], [-0.74, -1.86, 52.89], [-0.63, -5.38, 52.44], [1.42, -2.25, 51.6], [-1.13, -5.63, 50.88], [1.93, -8.66, 50.08], [1.94, -5.19, 49.96], [3.54, -8.53, 50.01], [-4.08, -7.29, 49.59], [-0.77, -3.79, 49.59], [-0.71, -6.99, 49.56], [1.45, -3.14, 49.12], [-1.12, -6.53, 47.69], [1.96, -10.38, 47.31], [-3.36, -7.14, 47.28], [-1.42, -3.95, 47.24], [0.93, -5.12, 46.74], [-0.76, -1.82, 46.76], [-0.68, -5.3, 46.7], [1.47, -2.25, 46.01], [-1.18, -5.64, 45.18], [1.96, -8.68, 44.49], [1.88, -5.2, 44.42], [3.57, -8.5, 44.44], [-4.06, -7.34, 43.94], [-0.72, -3.76, 43.91], [-0.68, -6.99, 43.88], [1.52, -3.15, 43.5], [-1.12, -6.53, 42.04], [1.96, -10.38, 41.66], [-3.36, -7.14, 41.63], [-1.42, -3.95, 41.59], [0.93, -5.12, 41.1], [-0.76, -1.82, 41.11], [-0.68, -5.3, 41.05], [1.47, -2.25, 40.36], [-1.18, -5.64, 39.53], [1.96, -8.68, 38.84], [1.88, -5.2, 38.77], [3.57, -8.5, 38.79], [-4.06, -7.34, 38.29], [-0.72, -3.76, 38.26], [-0.68, -6.99, 38.23], [1.52, -3.15, 37.85], [-1.12, -6.53, 36.39], [1.96, -10.38, 36.01], [-3.36, -7.14, 35.98], [-1.42, -3.95, 35.94], [0.93, -5.12, 35.45], [-0.76, -1.82, 35.46], [-0.68, -5.3, 35.4], [1.47, -2.25, 34.71], [-1.18, -5.64, 33.88], [1.96, -8.68, 33.19], [1.88, -5.2, 33.12], [3.57, -8.5, 33.14], [-4.06, -7.34, 32.64], [-0.72, -3.76, 32.61], [-0.68, -6.99, 32.58], [1.52, -3.15, 32.2], [-1.16, -6.48, 30.79], [1.81, -10.35, 30.3], [-3.35, -7.02, 30.34], [-1.54, -3.86, 30.35], [0.81, -4.98, 29.98], [-0.75, -1.84, 30.14], [-0.8, -5.22, 29.8], [1.47, -2.05, 29.04], [-1.27, -5.6, 28.32], [1.7, -8.97, 27.43], [1.62, -5.64, 27.96], [3.27, -9.3, 27.04], [-4.44, -7.68, 26.74], [-0.53, -5.34, 26.37], [-0.48, -8.37, 25.93], [1.67, -3.5, 26.88]], "largest_force_eV_per_A": 0.035}, "notes_on_the_results": {"warnings": ["In r²SCAN's narrower gaps the two crystals' bands overlap, so charge that passes between them may make the offsets too small.", "The interface has rearranged, moving an atom of Ag in Ag₂ZnSiO₄ by 1.8 Å. The work includes that, and another search could end elsewhere."]}, "run_times": ["structure search with the learned potential PET-MAD and D3 (265 atoms): 822 s on 16 vCPUs (AMD EPYC).", "r²SCAN+rVV10 potentials and edges of a bulk crystal in our DFT code, 2 runs (5 to 16 atoms): 5 to 14 s each on 16 vCPUs (AMD EPYC, Intel Xeon).", "HSE06 band edges of a bulk crystal in our DFT code, 2 runs (5 to 16 atoms): 5 to 18 s each on 16 vCPUs (AMD EPYC).", "r²SCAN+rVV10 relaxation of a slab in our DFT code, 3 runs (105 to 265 atoms): 47 to 1,511 s each on 16 vCPUs (AMD EPYC, Intel Xeon).", "r²SCAN+rVV10 single point of a slab in our DFT code (265 atoms): 815 s on 60 vCPUs (AMD EPYC).", "r²SCAN+rVV10 single point of a slab in our DFT code, 2 runs (105 to 160 atoms): 58 to 221 s each on 16 vCPUs (AMD EPYC)."]}